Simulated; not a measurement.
{"formula": "V6Mo", "space_group": "C2/m", "property": "plasma frequency and Fermi velocity", "method": {"name": "r²SCAN", "program": "The DFT code and BoltzTraP2 26.3.1", "known_error": "In our tests on 28 metals, its plasma frequencies missed the measured ones by 13% in the median and were mostly too high, most of all in the magnets Fe and FeSn, at 1.7 and 2.6 times the measured."}, "notes": ["BoltzTraP2 interpolated the bands from 6400 irreducible k-points. The sums over the Fermi surface are at 300 K, without spin–orbit coupling. The plasma frequency is Drude's, unscreened. All electrons are taken to have one mean free path λ, which isn't calculated. Correlations that make electrons heavier are left out.", "These are the figures of the magnetic order that is given, and can change much with that order.", "The remaining notes are on the crystal's structure and ground state.", "r²SCAN can give a metal moments that are too large, or that the real one lacks, and can choose the wrong order."], "caution": "The crystal's structure or ground state is in some doubt; see the notes after the results.", "values": {"plasma_frequency_eV": 3.91, "rms_fermi_velocity_1e5_m_per_s": 2.58, "resistivity_times_mean_free_path_1e-16_ohm_m2": 9.23, "lowest_plasma_frequency_eV": 3.55, "highest_plasma_frequency_eV": 4.35, "resistivity_times_mean_free_path_along_best_axis_1e-16_ohm_m2": 7.98, "resistivity_times_mean_free_path_along_worst_axis_1e-16_ohm_m2": 10.3}, "structure": {"cell": {"a": 9.125, "b": 4.202, "c": 5.02, "beta": 96.53}, "sites": [["V", "4i", 0.1441, 0, 0.58], ["V", "4i", 0.2799, 0, 0.1455], ["V", "4i", 0.4297, 0, 0.7122], ["Mo", "2a", 0, 0, 0]], "relaxed_in": "r²SCAN", "starting_structure": "a guess, made by putting other elements into another crystal's structure, and relaxing or resizing it with learned potentials"}, "ground_state": {"method": "r²SCAN", "program": "dft", "energy_above_hull_meV_per_atom": 7, "magnetic_order": "antiferromagnetic", "kind_of_order_is_decided_in_this_method": false}, "notes_on_the_results": {"notes": ["The plasma frequency is 4.35 eV at 10° from a, 3.79 at 10° from the normal to the ab plane and 3.55 along b, with a root mean square of 3.91. On their own k-mesh, these sums have 1.20 states per eV and atom at the Fermi level.", "The resistivity times λ is 7.98 × 10⁻¹⁶ Ω m² at 14° from a, 9.74 at 14° from the normal to the ab plane and 10.3 along b, with a harmonic mean of 9.23.", "The remaining notes are on the crystal's structure and ground state.", "The magnetic order is undecided, since the lowest states are too close to rank with confidence."]}, "run_times": {"this_property": ["r²SCAN single point with band energies, 26 runs (14 atoms, 480 k-points, spin-polarised): from 59 s (bands at 119 k-points) to 94 s (bands at 492 k-points) on 16 vCPUs (AMD EPYC), summing to 34 min.", "BoltzTraP2, band interpolation and Boltzmann transport, 4 runs (14 atoms): from 8 s (26 bands, 119 irreducible k-points) to 35 s (28 bands, 2,254 irreducible k-points) on 4 vCPUs (AMD EPYC), summing to 65 s.", "BoltzTraP2, band interpolation and Boltzmann transport (14 atoms, 28 bands, 6,400 irreducible k-points): 1.9 min on 32 vCPUs (AMD EPYC).", "Together these used 10 vCPU-hours."]}}